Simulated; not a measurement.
{"formula": "CePt3Be2", "space_group": "P6/mmm", "property": "Bader charges", "method": {"name": "r²SCAN, with Bader's analysis of the density", "program": "our DFT code", "known_error": "In our tests on over 100 crystals, our DFT code's and VASP's mean charges of an element differed by 0.01 e in the median, and by about 0.3 e at most, in perchlorates, where our DFT code's match a calculation with all the electrons."}, "notes": ["A Bader charge is not an oxidation state: in a salt it's usually smaller, and in an alloy it also counts how the atoms share the space.", "Our own script averages the atoms' charges, and gives any maximum of the density on a bond between two like atoms of a non-metal or metalloid to those atoms.", "Electrons between the atoms, as in an electride, count as an atom's unless the density has a maximum there.", "The values leave out spin–orbit coupling.", "The remaining notes are on the crystal's structure and ground state.", "r²SCAN leaves the 4f electron of trivalent Ce at the Fermi level, which can make an insulator a metal. A partly filled 4f shell has several states in r²SCAN, and a calculation can end in one that is up to 0.1 eV per atom above the lowest.", "r²SCAN can give a metal moments that are too large, or that the real one lacks, and can choose the wrong order."], "structure": {"cell": {"a": 5.495, "c": 3.532}, "sites": [["Ce", "1a", 0, 0, 0], ["Pt", "3g", 0.5, 0, 0.5], ["Be", "2c", "1/3", "2/3", 0]], "relaxed_in": "r²SCAN", "starting_structure": "a guess, made by putting other elements into another crystal's structure, and relaxing or resizing it with learned potentials"}, "values": {"mean_charges_e": {"Ce": 1.67, "Pt": -1.6, "Be": 1.56}, "mean_basin_volumes_Å3": {"Ce": 18.9, "Pt": 23.0, "Be": 2.3}}, "ground_state": {"method": "r²SCAN", "program": "our DFT code", "energy_above_hull_meV_per_atom": 0, "magnetic_order": "antiferromagnetic"}, "run_times": {"this_property": ["Our DFT code, r²SCAN single point with Bader charges (24 atoms, 252 k-points, spin-polarised): 5.0 min on 16 vCPUs (Intel Xeon)."]}}